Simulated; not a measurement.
{"film": "amorphous In–Ga–Zn oxide (In:Ga:Zn = 3:1:1)", "defect": "an added N₂ molecule", "series": "N₂ molecules in amorphous In–Ga–Zn oxide (In:Ga:Zn = 3:1:1), from site to site", "method": "Plane-wave PAW DFT in our DFT code, at the one k-point (¼, ¼, ¼) and at the film's own fixed lattice. r²SCAN found the structures, with the middle of a smooth cutoff at 330 eV in the searches and then at 540 eV. HSE06, DD-PBE0 and HISS are single points at those structures, at 510 eV. DD-PBE0 has 1/ε∞ = 0.26 of exact exchange, by the film's calculated ε∞, and HISS is a double range-separated hybrid. An even number of electrons was relaxed without spin, and then tested for a lower magnetic state in r²SCAN, but not in the hybrids. \"HSE06, relaxed\" is no single point, but has each structure converged again in HSE06. At each charge DFT relaxed starting structures about the site. Where a first round of those gave a form of the wanted sort, with an even number of electrons, a learned potential proposed more. The lowest form of that sort was taken, which needn't be the lowest in the cell. Where hops were searched, it then settled, step by step, into any lower minimum that it reaches with its charge kept, either over less than 0.2 eV or, if that minimum is no hop away, by a way no higher than its lowest hop. The film wasn't annealed about it. Only whole, neutral N₂ was searched. The first starts lay within about 3.5 Å of the chosen O, and were followed wherever they relaxed to. No dispersion correction was added, which would lower a molecule's energy in the film. Its turning and rattling are treated as harmonic vibrations, which is crude in a wide void. A hop moves the defect by over 1.5 Å, or changes which anions are bonded to each other. It keeps its charge all the way, and in r²SCAN has a barrier back of at least 0.15 eV. Ways on which the charge leaves for a band weren't aimed at, and don't count. A hop may only cross the void that it's in, and leaving that can take several times as much, so the lowest doesn't show how mobile it is. It starts beside its cell's widest void, so the barriers to leaving that are probably higher than those between narrower places. A hop's barrier is r²SCAN's highest saddle over the start, with no zero-point energy or correction for images. Where it has several, those within 0.1 eV of that one were tested too, and some lower ones, as where its prefactor is large. Its rate adds the waiting time over any of them that lengthens the wait by a quarter or more in some method. An untested one may still be the slowest. A rate is along that one way, and counts no time in any minimum but the start. A hop's end may fall further. A single hop may be undone, so these aren't the activation energies of diffusion. Climbing-image nudged elastic bands (NEBs) ran towards the likeliest neighbouring minima. A saddle was sought at each hump, and any that converged was relaxed down both sides, until saddles, or NEBs with no hump, joined the two ends, or a few rounds had run. The lowest hops found are given, with each sort of end in turn. Rates are from harmonic transition-state theory with quantum modes and no thermal expansion, times Skodje and Truhlar's tunnelling factor for a parabolic barrier. A prefactor is one saddle's rate divided by exp(−barrier/kT), so it includes the zero-point energy, which the barrier leaves out. Every method's rate has r²SCAN's prefactor, in which any other mode within 15 cm⁻¹ of zero counts as 15. The modes are the whole cell's, at the lower cutoff. Structures and charges are r²SCAN's. A way that was still unjoined after a few rounds of NEBs was dropped, unless those put it under every joined hop, in which case more were run. In, Ga and Zn count as bonded to O, F or N within 2.65, 2.35 and 2.5 Å, and to Cl within 0.35 more. Two anions are bonded within 2.1 Å, or 2.3 with Cl. A metal's count of O leaves out an added O₂. Its bond to O is broken or made if it passes that length by 0.15 Å on both sides.", "film's_making": "The film is modelled by 8 cubic, periodic and stoichiometric cells of 168 atoms, with no surface and no hydrogen of their own. A learned potential cooled each from a melt, at 10 K/ps from 1,900 to 700 K, at no pressure. r²SCAN relaxed the cells to zero pressure, though a cube keeps a shear stress of about 1 GPa, and aged them: it put a vacancy (neutral, and +2) or a proton at each O, or a hydride beside each metal atom, relaxed, undid that and relaxed again, and kept any form that was over 0.04 eV lower with no O–O or metal–metal bond. A wider search can still find lower ones. A sputtered or ALD film isn't made so, and its structure may differ.", "known_errors": "At 14 sites of seven such defects in two compositions, r²SCAN's search was repeated with about twice the starts and paths. Two, of F and Cl in an O's place, found lower starts and hadn't ended. Of the others' 14 lowest barriers, eight stayed within 0.05 eV, and six fell, by 3 to 23%, so a lower hop is often missed. Converged again in cells four times as large, in r²SCAN at the lower cutoff, 13 barriers moved by 0.06 eV (root mean square; 4% of their mean), and one of them by about 20%. Another, which moves 26 atoms, didn't converge there. At the same structures, 94 r²SCAN barriers, none of them O₂'s, differed in VASP by 0.05 eV (root mean square; 4% of their mean), and the oxide ion's by 9%. Against the RPA at the same structures, 131 barriers of F, Cl, N₂ and the oxide ion differed by 8% in r²SCAN, 4% in HSE06, 5% in DD-PBE0 and 14% in HISS (root mean squares, over their mean of 1.3 eV). These defects' prefactors weren't tested, and nor was the harmonic approximation.", "lab_check": "We know of no measured barrier or rate that is surely this defect's, so these values are unchecked.", "cell": {"atoms": "In42 Ga14 Zn14 O98", "side_Å": 13.04, "film's_density_g/cm³": 6.27}, "site": "cell 6, site 88, an O that was chosen beside its cell's widest void", "charges": [{"charge": "0", "start": {"it_is": "an N₂ molecule", "bonds": ["N–N at 1.096 Å"], "its_anions": [{"atom": "N", "its_metals_(and_how_many_O_each_has)": "In at 2.62 Å (5 O)", "Bader_charge_e": -0.08}, {"atom": "N", "its_metals_(and_how_many_O_each_has)": "none", "Bader_charge_e": -0.02}]}, "search": "12 relaxations at neighbouring places, 12 NEBs and 13 saddles, some of which may be the same", "hops": [{"hop": "N₂ moves to another place", "its_move_Å": 5.15, "saddles_on_the_way": 1, "film's_change": {"furthest_move": "N by 5.22 Å", "move_over_0.5_Å": "2 N and 1 O", "bonds_broken": "1 Ga–O"}, "saddle": {"its_unstable_mode_moves_most": "N", "bonds": ["N–N at 1.100 Å"], "its_anions": [{"atom": "N", "its_metals_(and_how_many_O_each_has)": "none", "Bader_charge_e": -0.03}, {"atom": "N", "its_metals_(and_how_many_O_each_has)": "none", "Bader_charge_e": -0.08}], "atoms_within_3.5_Å_of_the_moving_N_xyz": "N 0.00 0.00 0.00; N 0.17 0.47 0.98; O 1.98 0.72 -1.15; Ga -1.44 -1.52 1.24; Ga 0.55 1.81 -1.67; O 0.23 -1.85 1.83; Zn 2.60 -0.25 0.40; O -2.48 -0.05 0.93; O -0.28 2.69 -0.27; In -2.18 1.98 0.53; O -1.19 -2.74 -0.20; O -0.55 0.87 -2.87; O 2.49 1.34 1.51", "imaginary_wavenumber_cm⁻¹": 87}, "end": {"it_is": "an N₂ molecule", "bonds": ["N–N at 1.092 Å"], "its_anions": [{"atom": "N", "its_metals_(and_how_many_O_each_has)": "none", "Bader_charge_e": -0.04}, {"atom": "N", "its_metals_(and_how_many_O_each_has)": "Zn at 2.43 Å (4 O)", "Bader_charge_e": -0.05}]}, "end_over_the_start_eV": {"r²SCAN": 0.26, "HSE06": 0.14, "DD-PBE0": 0.12, "HISS": -0.05, "HSE06, relaxed": 0.13}, "barrier_eV": {"r²SCAN": 2.43, "HSE06": 2.41, "DD-PBE0": 2.4, "HISS": 2.34, "HSE06, relaxed": 2.41}, "barrier's_range_across_methods": {"eV": 0.09, "percent_of_their_mean": 4}, "zero-point_change_eV": 0.04, "rates": {"100 °C": {"prefactor_THz": 1.1, "log10_of_the_rate_per_second": {"r²SCAN": -20.8, "HSE06": -20.5, "DD-PBE0": -20.4, "HISS": -19.6, "HSE06, relaxed": -20.5}, "range_in_decades": 1.2}, "250 °C": {"prefactor_THz": 1.4, "log10_of_the_rate_per_second": {"r²SCAN": -11.3, "HSE06": -11.1, "DD-PBE0": -11.0, "HISS": -10.4, "HSE06, relaxed": -11.1}, "range_in_decades": 0.9}, "400 °C": {"prefactor_THz": 1.6, "log10_of_the_rate_per_second": {"r²SCAN": -6.0, "HSE06": -5.9, "DD-PBE0": -5.8, "HISS": -5.3, "HSE06, relaxed": -5.9}, "range_in_decades": 0.7}}}], "barriers_of_the_other_hops_that_were_found,_in_r²SCAN_at_the_lower_cutoff_eV": [2.66, 2.75]}], "note_on_the_runs": "A run of rough relaxations has up to four, with the time of all and the steps of the longest.", "run_times": ["rough r²SCAN relaxations of a search, in our DFT code, 3 runs (170 atoms): 728 to 1,064 s each on 4 vCPUs (AMD EPYC).", "rough r²SCAN bands, with their saddles and descents, in our DFT code, 12 runs (170 atoms): 332 to 5,203 s each on 4 vCPUs (AMD EPYC, Intel Xeon).", "r²SCAN saddle search and single point, in our DFT code (170 atoms): 494 s on 8 vCPUs (Intel Xeon).", "single points in HSE06, DD-PBE0, HISS, with the search for lower states, in our DFT code, 2 runs (170 atoms): 47 to 54 s each on one H100.", "HSE06 saddle search and single point, in our DFT code (170 atoms): 35 s on one H100.", "r²SCAN relaxation and single point, in our DFT code (170 atoms): 616 s on 8 vCPUs (Intel Xeon).", "HSE06 relaxation and single point, in our DFT code (170 atoms): 25 s on one H100.", "the whole cell's rough r²SCAN force constants, by finite differences, in our DFT code, 2 runs (170 atoms): 208 to 233 s each on one H100."]}